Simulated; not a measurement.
{"property": "nucleation of a metal on a surface: a small cluster, flat against heaped", "metal": "Au", "atoms": 6, "substrate": "Ru(0001), with a quarter layer of O in hcp hollows (2×2)", "series": ["Au clusters on Ru(0001), with a quarter layer of O in hcp hollows (2×2), by the number of atoms", "Clusters of 6 atoms on Ru(0001), with a quarter layer of O in hcp hollows (2×2), by the metal", "Clusters of 6 Au atoms, by the substrate"], "slab": "The slab was cut from the bulk crystal, with 4 atomic layers. The lowest 2 are held at the bulk's places. Its cell has 68 atoms.", "method": "Plane-wave PAW DFT, with a dipole correction, a 3×3 k-mesh and 0.15 eV of Gaussian smearing, from which the energies are extrapolated to none. r²SCAN+rVV10 (cutoff 570 eV) chose the structures. RPBE (510 eV) and PBEsol (510 eV) relaxed those again wherever they give a value, with no wider search. All are on r²SCAN+rVV10's lattice. In the DFT code each final energy had a search for lower electronic states with collinear spins, which doesn't try every magnetic order. There is no spin–orbit, zero-point or thermal term, and no vibrations were calculated. The free atom is in each method's lowest state, which needn't be the real atom's.", "search": "The learned potentials PET-MAD-S v1.6.0 and PET-OMat-S v1.0.0 (with D3) and a third one relaxed 490 random, grown and altered starts, and any that split or came within 4.3 Å of its periodic image was dropped. r²SCAN+rVV10 at 450 eV on a 2×2 k-mesh shifted off Γ began to relax 23 of their low structures, and went on with 7, of which 4 had the full settings. A potential also chose some of the relaxations' steps, but every structure here ends on DFT's own forces (at most 0.06 eV/Å, or 0.08 in the other relaxed methods).", "definitions": "A cluster is heaped if an atom sits on top of others, or stands over 1.2 Å above one and clearly further from the slab, so an upright one counts. Any other is called flat, and can be tilted, puckered or even three-dimensional. Either may be a saddle. One under which a bond of the slab has parted counts apart, as reacted. Reactions, alloying and defects weren't searched for. But for their difference, the energies are of the lower of flat and heaped, and a positive binding is a gain.", "known_errors": "This method missed our own marks against measurements. In r²SCAN+rVV10, dimers' binding on metals had a median error of 47% (0.09 eV; always guessing the measured median gives 34%), too strong in 6 of 14, with the right sign in 10 of 11 changes over 0.1 eV. Lone atoms' binding, nearly all on metals, had a median error of 26% (0.53 eV; always guessing the measured median gives 15%), too strong in 21 of 26, with the right sign in 48 of 62 changes over 0.1 eV. Whether the flat cluster of six is the lower gave the observed wetting in 50 of 59 pairs, and wrongly said 'wets' in 9 and 'does not wet' in 0, while guessing that metals alone are wetted gets 50. No nitride, silica or passivated face was among these. A search of twice the effort from another seed, on 25 random pairs of this sort, ended over 0.1 eV lower for 8 of 129 structures and as much higher for 1 (by at most 1.2 eV, or 11% of that one's binding against free atoms). It found 6 forms that the first hadn't, and missed 3. With a denser mesh (and a metal one layer thicker) or a wider sheet, the binding per atom of 12 clusters of four against free atoms moved by at most 0.09 eV (2%). Heaped less flat moved by at most 0.11 eV (10% of its mean size), but for one case whose new search missed the lowest heap, by 2.0 eV.", "doubts": ["Some of these results are doubtful; see the notes after them."], "energies_eV": {"heaped less flat, for the whole cluster (positive if flat is lower)": {"r²SCAN+rVV10": 0.34, "RPBE": -0.09, "PBEsol": 0.21}, "binding per atom, against lone adatoms": {"r²SCAN+rVV10": 0.22, "RPBE": 0.06, "PBEsol": 0.22}, "binding of the last atom, against a lone adatom": {"r²SCAN+rVV10": 0.34, "RPBE": 0.05, "PBEsol": 0.27}, "energy per atom over the bulk metal": {"r²SCAN+rVV10": 0.38, "RPBE": 0.26, "PBEsol": 0.38}, "binding per atom, against free atoms": {"r²SCAN+rVV10": 3.44, "RPBE": 2.2, "PBEsol": 3.36}, "binding against two clusters, of 4 and 2 atoms": {"r²SCAN+rVV10": 0.41, "RPBE": 0.03, "PBEsol": 0.42}, "binding against two clusters, of 3 and 3 atoms": {"r²SCAN+rVV10": 0.43, "RPBE": -0.06, "PBEsol": 0.44}}, "agreement_on_the_sign": {"heaped less flat, for the whole cluster (positive if flat is lower)": "the methods disagree", "binding per atom, against lone adatoms": "all 3 methods agree"}, "structures_in_r²SCAN+rVV10": {"surface_cell_ang": [[10.79, 0.0], [-5.39, 9.34]], "flat": {"shape": "planar", "raised_atoms": 0, "distances_between_neighbours_ang": [2.66, 2.66, 2.66, 2.75, 2.75, 2.75], "each_atom's_nearest_in_the_slab_ang": ["Ru 2.81, Ru 2.82, Ru 2.87, O 3.05, O 3.08", "Ru 2.81, Ru 2.82, Ru 2.87, O 3.05, O 3.08", "Ru 2.71, Ru 2.73, Ru 2.76, O 2.89, O 3.02", "Ru 2.81, Ru 2.82, Ru 2.87, O 3.05, O 3.08", "Ru 2.71, Ru 2.73, Ru 2.76, O 3.02", "Ru 2.71, Ru 2.73, Ru 2.76, O 3.02"], "heights_over_the_clean_slab's_highest_atom_but_H_ang": [1.23, 1.23, 1.1, 1.23, 1.1, 1.1], "largest_move_of_a_slab_atom_but_H_ang": 0.13, "bader_charge_e": -0.78, "atoms'_Hirshfeld_moments_muB": [0.0, 0.0, 0.0, 0.0, 0.0, 0.0], "moment_of_the_cell_muB": 0.0, "work_function_eV": 4.73, "binding_within_the_cluster_lifted_off_and_frozen_eV": 10.14, "binding_of_that_frozen_cluster_to_the_slab_eV": 10.49, "distance_to_its_periodic_image_ang": 4.6, "atoms_from_its_middle_ang": ["Au 1.38 -0.78 0.07", "Au -1.37 -0.81 0.07", "Au 4.04 -0.82 -0.07", "Au -0.02 1.59 0.07", "Au -2.73 -3.09 -0.07", "Au -1.31 3.90 -0.07"], "nearest_slab_atoms_ang": ["Ru -1.43 5.42 -2.31", "Ru 5.41 -1.47 -2.31", "Ru -3.98 -3.95 -2.31", "Ru -2.72 3.20 -2.30", "Ru -1.41 -3.95 -2.30", "Ru 4.13 0.75 -2.30", "Ru 2.70 -1.56 -2.36", "Ru -2.70 -1.56 -2.36", "Ru 0.00 3.12 -2.36", "Ru -1.30 0.75 -2.29", "Ru 0.00 -1.50 -2.29", "Ru 1.30 0.75 -2.29", "O 5.39 -3.11 -1.18", "O -2.83 1.55 -1.20", "O 0.07 -3.22 -1.20", "O 2.76 1.67 -1.20"]}, "heaped": {"shape": "three-dimensional", "raised_atoms": 1, "distances_between_neighbours_ang": [2.68, 2.69, 2.69, 2.74, 2.74, 2.81, 2.9, 2.9, 3.0], "each_atom's_nearest_in_the_slab_ang": ["Ru 2.87, Ru 2.87, Ru 2.89, O 3.11, O 3.11", "Ru 2.69, Ru 2.76, Ru 2.76, O 3.01, O 3.02", "Ru 2.69, Ru 2.76, Ru 2.76, O 3.01, O 3.02", "Ru 2.71, Ru 2.71, Ru 2.81, O 2.99, O 3.01", "Ru 2.71, Ru 2.71, Ru 2.81, O 2.99, O 3.01", "O 4.44"], "heights_over_the_clean_slab's_highest_atom_but_H_ang": [1.29, 1.11, 1.11, 1.13, 1.13, 3.25], "largest_move_of_a_slab_atom_but_H_ang": 0.14, "bader_charge_e": -0.64, "atoms'_Hirshfeld_moments_muB": [0.0, 0.0, 0.0, 0.0, 0.0, 0.0], "moment_of_the_cell_muB": 0.0, "work_function_eV": 4.8, "binding_within_the_cluster_lifted_off_and_frozen_eV": 10.08, "binding_of_that_frozen_cluster_to_the_slab_eV": 10.21, "distance_to_its_periodic_image_ang": 5.2, "atoms_from_its_middle_ang": ["Au 0.30 -0.17 -0.21", "Au -1.09 2.36 -0.39", "Au -2.59 -0.24 -0.39", "Au 3.04 -0.13 -0.38", "Au 1.63 -2.57 -0.38", "Au -1.29 0.74 1.75"], "nearest_slab_atoms_ang": ["Ru -1.07 3.73 -2.71", "Ru -3.77 -0.94 -2.71", "Ru 2.93 -3.33 -2.63", "Ru 4.34 -0.87 -2.63", "Ru 0.34 -3.33 -2.64", "Ru 3.06 1.37 -2.64", "Ru -2.39 1.38 -2.62", "Ru 0.21 1.38 -2.62", "Ru -1.09 -0.87 -2.62", "Ru 1.62 -0.93 -2.67", "O -1.12 -2.61 -1.53", "O 1.70 2.27 -1.53", "O 4.42 -2.55 -1.50", "O -3.89 2.25 -1.52"]}}, "lone_adatom": {"binding_against_the_free_atom_eV": {"r²SCAN+rVV10": 3.22, "RPBE": 2.14, "PBEsol": 3.14}, "in_r²SCAN+rVV10": {"each_atom's_nearest_in_the_slab_ang": ["Ru 2.68, Ru 2.68, Ru 2.68"], "heights_over_the_clean_slab's_highest_atom_but_H_ang": [1.09], "largest_move_of_a_slab_atom_but_H_ang": 0.06, "bader_charge_e": -0.16, "atoms'_Hirshfeld_moments_muB": [0.0], "moment_of_the_cell_muB": 0.0, "work_function_eV": 4.91}}, "free_atom's_unpaired_electrons": {"r²SCAN+rVV10": 1.0, "RPBE": 1.0, "PBEsol": 1.0}, "bulk_metal_cohesive_energy_eV": {"r²SCAN+rVV10": 3.82, "RPBE": 2.46, "PBEsol": 3.73}, "clean_slab_in_r²SCAN+rVV10": {"work_function_eV": 5.3}, "other_runs": "Those of the lone adatom, the clean slab and the other references are in this pair's record of two atoms, and each smaller cluster's in its own.", "notes_on_the_results": {"doubts": ["With 4, 5 and 6 Au a learned potential gave a lower structure that came too near its periodic image, such as an endless chain, so a larger cell may hold a lower and longer shape.", "The clean slab is magnetic in r²SCAN+rVV10, which may be an artefact, and the energies there include whatever of that magnetism the metal quenches."]}, "run_times": ["relaxations with a learned potential, and not DFT, 5 runs (74 atoms): 1 to 20 s each on one shared H100.", "search for a cluster's structures on the learned potential PET-MAD-S v1.6.0 (74 atoms): 277 s on 8 vCPUs (AMD EPYC).", "search for a cluster's structures on the learned potential PET-OMat-S v1.0.0 (74 atoms): 235 s on 8 vCPUs (AMD EPYC).", "r²SCAN+rVV10 points of a first look at a cluster, in the DFT code, 11 runs (74 atoms): 64 to 103 s each on 8 vCPUs (AMD EPYC).", "r²SCAN+rVV10 points of a first look at a cluster (first steps chosen on PET-MAD-S v1.6.0, corrected to them), in the DFT code, 6 runs (74 atoms): 72 to 97 s each on 8 vCPUs (AMD EPYC).", "r²SCAN+rVV10 points of a first look at a cluster (first steps chosen on PET-OMat-S v1.0.0, corrected to them), in the DFT code, 6 runs (74 atoms): 66 to 75 s each on 8 vCPUs (AMD EPYC).", "r²SCAN+rVV10 points that relax a cluster, with the search for lower states, in the DFT code (74 atoms): 1,497 s on 16 vCPUs (AMD EPYC).", "r²SCAN+rVV10 points that relax a cluster, with the search for lower states (first steps chosen on PET-OMat-S v1.0.0, corrected to them), in the DFT code, 2 runs (74 atoms): 1,970 to 2,202 s each on 16 vCPUs (AMD EPYC).", "r²SCAN+rVV10 points that relax a cluster, with the search for lower states (first steps chosen on PET-MAD-S v1.6.0, corrected to them), in the DFT code (74 atoms): 2,595 s on 16 vCPUs (AMD EPYC).", "RPBE points that relax a cluster, with the search for lower states, in the DFT code (74 atoms): 301 s on 16 vCPUs (AMD EPYC).", "PBEsol points that relax a cluster, with the search for lower states, in the DFT code (74 atoms): 973 s on 16 vCPUs (Intel Xeon).", "r²SCAN+rVV10 single points of a cluster lifted off its slab, with the search for lower states, in the DFT code, 2 runs (6 atoms): 71 to 111 s each on 8 vCPUs (AMD EPYC).", "RPBE points that relax a cluster, with the search for lower states (first steps chosen on PET-MAD-S v1.6.0, corrected to them), in the DFT code (74 atoms): 367 s on 16 vCPUs (AMD EPYC).", "PBEsol points that relax a cluster, with the search for lower states (first steps chosen on PET-MAD-S v1.6.0, corrected to them), in the DFT code (74 atoms): 917 s on 16 vCPUs (Intel Xeon)."]}